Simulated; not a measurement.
{"step": "CH2NC(CH3)NCH* → CHNC(CH3)NCH* + H*", "face": "RuAl(110)", "method": "r²SCAN+rVV10 single points in two plane-wave PAW programs, our DFT code and VASP 6.6.1 (at 600 eV, mostly on its GW or hard potentials, with real-space projectors and from a rough start in RPBE), on a saddle and the minima on its two sides, as rev-vdW-DF2 made them from a learned potential's path. They share the slab of 64 atoms, the k-mesh and the smearing. Both values are without spin, so that they can be compared. rev-vdW-DF2 found no moment at the saddle, though r²SCAN may have a lower, magnetic state. The minima needn't be the lowest states of the reactants and products, and a star marks what is adsorbed. This tests the programs, and says nothing of the functional's own error.", "bonded": {"before": "C to 2 Ru (×2); N to 1 Al and 1 Ru (×2); H to 1 Ru", "top": "C to 2 Ru (×2); N to 1 Al and 1 Ru (×2); H to 1 Ru", "after": "C to 2 Ru (×2); N to 1 Al and 1 Ru (×2); H to 2 Ru"}, "top_above_the_minimum_before_it_eV": {"our DFT code": 0.129, "VASP": 0.128, "difference": "0.001 eV, 0.8% of their mean size"}, "top_above_the_minimum_after_it_eV": {"our DFT code": 0.657, "VASP": 0.658, "difference": "0.001 eV, 0.2% of their mean size"}, "run_times": ["r²SCAN+rVV10 single point on a slab in our DFT code, with a search for lower electronic states, 3 runs (76 atoms): 144 to 235 s each on 16 vCPUs (AMD EPYC, Intel Xeon)."]}